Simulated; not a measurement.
{"series": "Adsorption of the hydrides of Si, P, S and Cl on α-cristobalite SiO₂(101) with 4.9 F per nm², beyond DFT", "what_changes": "the element", "about": "These values are gathered from the members' own records, and the series may have further members that aren't given here. A pair of members is compared in the methods that have both. The methods disagree on it if two put it in opposite orders, each by more than any stated margin, and it's otherwise too close to tell if one is within that margin. Signs are counted likewise. A percentage is null where the mean size is within the margin. Agreement between methods doesn't show that they're right.", "quantities": [{"quantity": "adsorption energy, in eV", "methods_and_checks": ["Plane-wave PAW DFT, with one adsorbate in a periodic slab's cell. A learned potential proposed the poses, r²SCAN+rVV10 relaxed the best, and the other functionals took its lowest structure, which they relaxed again on metals and left as it was elsewhere, so another form may be lower in them. Each value is for the lowest structure found in which the adsorbate stays whole, counted from the clean slab and the free adsorbate, and is negative for binding. A member that reacted in every start, or in effect in its lowest structure, is missing. Reactions weren't searched for and no barrier was calculated, so a member with no remark on a lower product may be only metastable too. Members can also differ in their cell, as each one's coverage shows, and unlike surfaces in their slab's thickness and in how fully they're ended. The methods beyond DFT are single points on r²SCAN+rVV10's structures. The RPA takes the whole slab and PBEsol's orbitals, and rSE adds renormalised single excitations. A CCSD(T)-corrected value is RPA+rSE's on the slab, or failing that r²SCAN+rVV10's, plus CCSD(T)'s difference from it on a capped cluster."], "members": [{"member": "SiH4", "note": "0.6 per nm²; no bond to the surface; in r²SCAN+rVV10 its class is unchecked against measurements; in CCSD(T) its class is unchecked against measurements", "CCSD(T)-corrected": -0.16, "RPA+rSE": -0.18, "RPA": -0.12, "r²SCAN+rVV10": -0.2, "rev-vdW-DF2": -0.18, "RPBE-D3": -0.19, "HSE06-D3": -0.24, "ωB97M-V": -0.22}, {"member": "H2S", "note": "0.6 per nm²; no bond to the surface; in r²SCAN+rVV10 its class is unchecked against measurements; in CCSD(T) its class is unchecked against measurements", "CCSD(T)-corrected": -0.21, "RPA+rSE": -0.22, "RPA": -0.17, "r²SCAN+rVV10": -0.25, "rev-vdW-DF2": -0.21, "RPBE-D3": -0.22, "HSE06-D3": -0.27, "ωB97M-V": -0.25}, {"member": "HCl", "note": "0.6 per nm²; no bond to the surface; in r²SCAN+rVV10 its class is unchecked against measurements; in CCSD(T) its class is unchecked against measurements", "CCSD(T)-corrected": -0.19, "RPA+rSE": -0.2, "RPA": -0.15, "r²SCAN+rVV10": -0.23, "rev-vdW-DF2": -0.19, "RPBE-D3": -0.2, "HSE06-D3": -0.22, "ωB97M-V": -0.22}], "agreement": {"margin": 0.05, "all methods": {"on_each_member's_sign": {"agree": 3, "disagree": 0}, "on_each_pair's_order": {"agree": 0, "disagree": 0, "too_close_to_tell": 3}}, "RPA+rSE against CCSD(T)-corrected": {"on_each_member's_sign": {"agree": 3, "disagree": 0}, "on_each_pair's_order": {"agree": 0, "disagree": 0, "too_close_to_tell": 3}, "mean_difference": -0.0133, "mean_absolute_difference_as_percent_of_the_mean_size": 7.1, "mean_absolute_difference_in_changes_between_members_as_percent_of_their_mean_size": null}, "RPA against CCSD(T)-corrected": {"on_each_member's_sign": {"agree": 3, "disagree": 0}, "on_each_pair's_order": {"agree": 0, "disagree": 0, "too_close_to_tell": 3}, "mean_difference": 0.04, "mean_absolute_difference_as_percent_of_the_mean_size": 21.4, "mean_absolute_difference_in_changes_between_members_as_percent_of_their_mean_size": null}, "r²SCAN+rVV10 against CCSD(T)-corrected": {"on_each_member's_sign": {"agree": 3, "disagree": 0}, "on_each_pair's_order": {"agree": 0, "disagree": 0, "too_close_to_tell": 3}, "mean_difference": -0.04, "mean_absolute_difference_as_percent_of_the_mean_size": 21.4, "mean_absolute_difference_in_changes_between_members_as_percent_of_their_mean_size": null}, "rev-vdW-DF2 against CCSD(T)-corrected": {"on_each_member's_sign": {"agree": 3, "disagree": 0}, "on_each_pair's_order": {"agree": 0, "disagree": 0, "too_close_to_tell": 3}, "mean_difference": -0.00667, "mean_absolute_difference_as_percent_of_the_mean_size": 3.6, "mean_absolute_difference_in_changes_between_members_as_percent_of_their_mean_size": null}, "RPBE-D3 against CCSD(T)-corrected": {"on_each_member's_sign": {"agree": 3, "disagree": 0}, "on_each_pair's_order": {"agree": 0, "disagree": 0, "too_close_to_tell": 3}, "mean_difference": -0.0167, "mean_absolute_difference_as_percent_of_the_mean_size": 8.9, "mean_absolute_difference_in_changes_between_members_as_percent_of_their_mean_size": null}, "HSE06-D3 against CCSD(T)-corrected": {"on_each_member's_sign": {"agree": 3, "disagree": 0}, "on_each_pair's_order": {"agree": 0, "disagree": 0, "too_close_to_tell": 3}, "mean_difference": -0.0567, "mean_absolute_difference_as_percent_of_the_mean_size": 30.4, "mean_absolute_difference_in_changes_between_members_as_percent_of_their_mean_size": null}, "ωB97M-V against CCSD(T)-corrected": {"on_each_member's_sign": {"agree": 3, "disagree": 0}, "on_each_pair's_order": {"agree": 0, "disagree": 0, "too_close_to_tell": 3}, "mean_difference": -0.0433, "mean_absolute_difference_as_percent_of_the_mean_size": 23.2, "mean_absolute_difference_in_changes_between_members_as_percent_of_their_mean_size": null}}}]}